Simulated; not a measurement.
{"formula": "Ca3Ni4Al7", "space_group": "C2/m", "property": "Bader charges", "method": {"name": "r²SCAN, with Bader's analysis of the density", "program": "our DFT code", "known_error": "In our tests on over 100 crystals, our DFT code's and VASP's mean charges of an element differed by 0.01 e in the median, and by about 0.3 e at most, in perchlorates, where our DFT code's match a calculation with all the electrons."}, "notes": ["Sites are numbered by element in the order of the structure's list, and are given only where an element's atoms differ by 0.05 e or more.", "A Bader charge is not an oxidation state: in a salt it's usually smaller, and in an alloy it also counts how the atoms share the space.", "Our own script averages the atoms' charges, and gives any maximum of the density on a bond between two like atoms of a non-metal or metalloid to those atoms.", "Electrons between the atoms, as in an electride, count as an atom's unless the density has a maximum there."], "values": {"mean_charges_e": {"Ca": 1.32, "Ni": -2.36, "Al": 0.78}, "charges_of_unlike_sites_e": {"Ca1": 1.38, "Ca2": 1.28, "Al1": 0.21, "Al2": 0.94, "Al3": 0.79, "Al4": 0.9}, "mean_basin_volumes_Å3": {"Ca": 13.0, "Ni": 26.0, "Al": 13.8}}, "structure": {"cell": {"a": 15.016, "b": 4.144, "c": 9.344, "beta": 124.57}, "sites": [["Ca", "2a", 0, 0, 0], ["Ca", "4i", 0.3062, 0, 0.3021], ["Ni", "4i", 0.1099, 0, 0.8256], ["Ni", "4i", 0.3339, 0, 0.7083], ["Al", "2c", 0, 0, 0.5], ["Al", "4i", 0.1546, 0, 0.4173], ["Al", "4i", 0.3145, 0, 0.9808], ["Al", "4i", 0.4956, 0, 0.7121]], "relaxed_in": "r²SCAN", "starting_structure": "a guess, made by putting other elements into a known structure and scaling its cell"}, "ground_state": {"method": "r²SCAN", "program": "our DFT code", "energy_above_hull_meV_per_atom": 113, "magnetic_order": "none"}, "run_times": {"this_property": ["Our DFT code, r²SCAN single point with Bader charges (14 atoms, 400 k-points): 23 s on 16 vCPUs (AMD EPYC)."]}}